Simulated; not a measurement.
{"formula": "BaAsF5", "space_group": "Pbcm", "property": "Raman spectrum", "method": {"name": "harmonic modes at Γ, from force constants, Born charges and Raman tensors by perturbation theory in r²SCAN, with Placzek's formula for a powder's areas at 532 nm and 300 K, off resonance", "program": "The DFT code, with our own scripts for the modes, their symmetries and their areas", "known_error": "In our tests on 40 insulators, half of 110 measured Raman lines were met within 1.4%, and nine in ten within 7%; the line of largest area was the one that is measured strongest in 8 of 10 crystals (whose spectra we took from memory), and no efficiency was set against a measured one."}, "notes": ["Strongest means of largest area. Widths aren't calculated, and a narrow line may stand taller.", "Only a few kinds of bond are examined in naming a mode's motion, so it may also stretch others.", "The remaining notes are on the crystal's structure and ground state.", "The gap of a halide in r²SCAN is typically 25 to 35% too narrow, by our tests."], "values": {"lines_allowed_by_symmetry": 42, "strongest_line_cm-1": 571, "strongest_line_percent_of_area": 24, "strongest_line_efficiency_1e-9_per_cm_per_sr": 37, "total_efficiency_1e-9_per_cm_per_sr": 150, "lines": [{"frequency_cm-1": 35, "symmetry": "Ag", "area_percent_of_strongest": null, "kinetic_energy_and_motion": "Ba 46%, F 34%, As 20%"}, {"frequency_cm-1": 43, "symmetry": "B1g", "area_percent_of_strongest": null, "kinetic_energy_and_motion": "F 58%, As 34%"}, {"frequency_cm-1": 53, "symmetry": "B2g", "area_percent_of_strongest": 7, "kinetic_energy_and_motion": "Ba 52%, As 27%, F 21%"}, {"frequency_cm-1": 63, "symmetry": "Ag", "area_percent_of_strongest": "<1", "kinetic_energy_and_motion": "F 65%, As 33%"}, {"frequency_cm-1": 65, "symmetry": "B1g", "area_percent_of_strongest": "<1", "kinetic_energy_and_motion": "F 44%, Ba 28%, As 28%"}, {"frequency_cm-1": 69, "symmetry": "B3g", "area_percent_of_strongest": "<1", "kinetic_energy_and_motion": "Ba 79%, F 21%"}, {"frequency_cm-1": 81, "symmetry": "B2g", "area_percent_of_strongest": 15, "kinetic_energy_and_motion": "F 78%, Ba 22%; turns AsF₅ groups"}, {"frequency_cm-1": 86, "symmetry": "B1g", "area_percent_of_strongest": "<1", "kinetic_energy_and_motion": "F 45%, Ba 36%, As 19%"}, {"frequency_cm-1": 94, "symmetry": "B3g", "area_percent_of_strongest": 10, "kinetic_energy_and_motion": "F 96%; turns AsF₅ groups"}, {"frequency_cm-1": 101, "symmetry": "Ag", "area_percent_of_strongest": 9, "kinetic_energy_and_motion": "F 56%, As 27%, Ba 18%; shifts AsF₅ groups"}, {"frequency_cm-1": 102, "symmetry": "B2g", "area_percent_of_strongest": 15, "kinetic_energy_and_motion": "Ba 68%, F 27%"}, {"frequency_cm-1": 109, "symmetry": "B1g", "area_percent_of_strongest": "<1", "kinetic_energy_and_motion": "F 63%, Ba 30%"}, {"frequency_cm-1": 117, "symmetry": "Ag", "area_percent_of_strongest": 10, "kinetic_energy_and_motion": "F 50%, Ba 32%, As 18%"}, {"frequency_cm-1": 122, "symmetry": "B3g", "area_percent_of_strongest": 16, "kinetic_energy_and_motion": "F 85%; turns AsF₅ groups"}, {"frequency_cm-1": 125, "symmetry": "B2g", "area_percent_of_strongest": 12, "kinetic_energy_and_motion": "F 77%, Ba 20%; turns AsF₅ groups"}, {"frequency_cm-1": 132, "symmetry": "B3g", "area_percent_of_strongest": 2, "kinetic_energy_and_motion": "As 57%, F 42%; shifts AsF₅ groups"}, {"frequency_cm-1": 137, "symmetry": "B1g", "area_percent_of_strongest": 2, "kinetic_energy_and_motion": "F 55%, Ba 35%"}, {"frequency_cm-1": 141, "symmetry": "B2g", "area_percent_of_strongest": "<1", "kinetic_energy_and_motion": "F 64%, Ba 30%"}, {"frequency_cm-1": 156, "symmetry": "B1g", "area_percent_of_strongest": 3, "kinetic_energy_and_motion": "Ba 57%, F 38%"}, {"frequency_cm-1": 165, "symmetry": "Ag", "area_percent_of_strongest": "<1", "kinetic_energy_and_motion": "F 93%; bends AsF₅ groups"}, {"frequency_cm-1": 215, "symmetry": "B2g", "area_percent_of_strongest": "<1", "kinetic_energy_and_motion": "F 100%; bends AsF₅ groups"}, {"frequency_cm-1": 230, "symmetry": "B1g", "area_percent_of_strongest": 4, "kinetic_energy_and_motion": "F 93%; bends AsF₅ groups"}, {"frequency_cm-1": 230, "symmetry": "B3g", "area_percent_of_strongest": "<1", "kinetic_energy_and_motion": "F 92%; bends AsF₅ groups"}, {"frequency_cm-1": 233, "symmetry": "B2g", "area_percent_of_strongest": 5, "kinetic_energy_and_motion": "F 93%; bends AsF₅ groups"}, {"frequency_cm-1": 238, "symmetry": "B3g", "area_percent_of_strongest": 10, "kinetic_energy_and_motion": "F 99%; bends AsF₅ groups"}, {"frequency_cm-1": 240, "symmetry": "Ag", "area_percent_of_strongest": 10, "kinetic_energy_and_motion": "F 94%; bends AsF₅ groups"}, {"frequency_cm-1": 300, "symmetry": "B1g", "area_percent_of_strongest": 9, "kinetic_energy_and_motion": "F 62%, As 36%; bends AsF₅ groups"}, {"frequency_cm-1": 302, "symmetry": "Ag", "area_percent_of_strongest": "<1", "kinetic_energy_and_motion": "F 56%, As 44%; stretches As–F antisymmetrically"}, {"frequency_cm-1": 307, "symmetry": "Ag", "area_percent_of_strongest": 8, "kinetic_energy_and_motion": "F 71%, As 28%; bends AsF₅ groups"}, {"frequency_cm-1": 309, "symmetry": "B2g", "area_percent_of_strongest": "<1", "kinetic_energy_and_motion": "F 50%, As 45%; stretches As–F antisymmetrically"}, {"frequency_cm-1": 330, "symmetry": "B1g", "area_percent_of_strongest": 5, "kinetic_energy_and_motion": "F 64%, As 34%"}, {"frequency_cm-1": 360, "symmetry": "B1g", "area_percent_of_strongest": "<1", "kinetic_energy_and_motion": "F 99%; bends AsF₅ groups"}, {"frequency_cm-1": 361, "symmetry": "B2g", "area_percent_of_strongest": 47, "kinetic_energy_and_motion": "F 94%; stretches As–F antisymmetrically"}, {"frequency_cm-1": 361, "symmetry": "Ag", "area_percent_of_strongest": 8, "kinetic_energy_and_motion": "F 100%; bends AsF₅ groups"}, {"frequency_cm-1": 370, "symmetry": "B3g", "area_percent_of_strongest": 41, "kinetic_energy_and_motion": "F 100%; stretches As–F antisymmetrically"}, {"frequency_cm-1": 396, "symmetry": "B2g", "area_percent_of_strongest": 4, "kinetic_energy_and_motion": "F 98%; bends AsF₅ groups"}, {"frequency_cm-1": 398, "symmetry": "B3g", "area_percent_of_strongest": 6, "kinetic_energy_and_motion": "F 97%; bends AsF₅ groups"}, {"frequency_cm-1": 411, "symmetry": "B1g", "area_percent_of_strongest": 25, "kinetic_energy_and_motion": "F 100%; stretches As–F"}, {"frequency_cm-1": 424, "symmetry": "Ag", "area_percent_of_strongest": 25, "kinetic_energy_and_motion": "F 100%; stretches As–F"}, {"frequency_cm-1": 482, "symmetry": "B3g", "area_percent_of_strongest": 3, "kinetic_energy_and_motion": "F 67%, As 33%; stretches As–F antisymmetrically"}, {"frequency_cm-1": 571, "symmetry": "Ag", "area_percent_of_strongest": 100, "kinetic_energy_and_motion": "F 81%, As 19%; stretches As–F"}, {"frequency_cm-1": 582, "symmetry": "B1g", "area_percent_of_strongest": "<1", "kinetic_energy_and_motion": "F 79%, As 21%; stretches As–F"}], "optical_modes_by_where_symmetry_allows_them": {"Raman": "11Ag + 12B1g + 10B2g + 9B3g", "infrared": "9B1u + 11B2u + 10B3u", "neither Raman nor infrared": "9Au"}, "mean_electronic_permittivity": 2.39}, "structure": {"cell": {"a": 4.672, "b": 9.219, "c": 11.017}, "sites": [["Ba", "4c", -0.016, 0.25, 0], ["As", "4d", 0.3785, 0.5636, 0.25], ["F", "4d", 0.1123, 0.7053, 0.25], ["F", "8e", 0.1223, 0.011, 0.6214], ["F", "8e", 0.4678, 0.1877, 0.12]], "relaxed_in": "r²SCAN", "starting_structure": "a guess, made by putting other elements into another crystal's structure, and relaxing or resizing it with learned potentials"}, "ground_state": {"method": "r²SCAN", "program": "dft", "energy_above_hull_meV_per_atom": 0, "magnetic_order": "none"}, "notes_on_the_results": {"notes": ["Its lines under 50 cm⁻¹ aren't counted among the strongest, in the shares or in the efficiencies. They lie close to the laser's own line, and their areas go nearly as the inverse square of an unsure frequency. As calculated, and in percent of the strongest line above 50 cm⁻¹, those areas are 27 at 35 and 4 at 43 cm⁻¹.", "In the vibration at 571 cm⁻¹, with the largest move of an atom taken as 0.1 Å, the first-order changes of length include +0.03 to +0.13 Å for As–F (1.80 to 1.98 Å long, and changing most at 1.80) and −0.03 to 0.00 Å for Ba–F (2.66 to 2.82 Å long, and changing most at 2.68).", "For the three strongest lines above 50 cm⁻¹, the sites with at least 15% of the kinetic energy are: F1 (59%) and As (19%) in the Ag line at 571 cm⁻¹; F2 (64%) and F3 (28%) in the B2g line at 361 cm⁻¹; F2 (55%) and F3 (45%) in the B3g line at 370 cm⁻¹. An element's sites are numbered in the structure's order.", "A separate calculation of its harmonic spectrum, by frozen waves, found no imaginary mode at its own wavevectors."]}, "run_times": {"this_property": ["r²SCAN DFPT Γ-point phonons, permittivity and Born charges with their ground state (28 atoms, 24 k-points, further k-points of its own for the field's response): 1.7 min on 16 vCPUs (Intel Xeon).", "r²SCAN DFPT Raman tensors and χ⁽²⁾ with their ground state (28 atoms, 16 k-points, further k-points of its own for the field's response): 51 s on 16 vCPUs (AMD EPYC).", "Together these used 41 vCPU-minutes."]}}